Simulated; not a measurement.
{"series": "Adsorption of TiCl4 on metals with adsorbed O, beyond DFT", "what_changes": "the metal, with its usual cover of O", "about": "These values are gathered from the members' own records, and the series may have further members that aren't given here. A pair of members is compared in the methods that have both. The methods disagree on it if two put it in opposite orders, each by more than any stated margin, and it's otherwise too close to tell if one is within that margin. Signs are counted likewise. A percentage is null where the mean size is within the margin. Agreement between methods doesn't show that they're right.", "quantities": [{"quantity": "adsorption energy, in eV", "methods_and_checks": ["Plane-wave PAW DFT, with one adsorbate in a periodic slab's cell. A learned potential proposed the poses, r²SCAN+rVV10 relaxed the best, and the other functionals took its lowest structure, which they relaxed again on metals and left as it was elsewhere, so another form may be lower in them. Each value is for the lowest structure found in which the adsorbate stays whole, counted from the clean slab and the free adsorbate, and is negative for binding. A member that reacted in every start, or in effect in its lowest structure, is missing. Reactions weren't searched for and no barrier was calculated, so a member with no remark on a lower product may be only metastable too. Members can also differ in their cell, as each one's coverage shows, and unlike surfaces in their slab's thickness and in how fully they're ended. The methods beyond DFT are single points on r²SCAN+rVV10's structures. The RPA takes the whole slab and PBEsol's orbitals, and rSE adds renormalised single excitations. A CCSD(T)-corrected value is RPA+rSE's on the slab, or failing that r²SCAN+rVV10's, plus CCSD(T)'s difference from it on a capped cluster."], "members": [{"member": "Mo(110), with half a layer of O in threefold hollows (2×1)", "note": "0.9 per nm²; Ti bonded to the surface's O at 2.02 Å, with 1 Ti–Cl bond much stretched; the search also met a lower product of a reaction, at -3.24 eV in r²SCAN+rVV10; in r²SCAN+rVV10 its class is unchecked against measurements; its own record has a doubt; in RPA its class is unchecked against measurements", "RPA": -1.95, "r²SCAN+rVV10": -2.1, "rev-vdW-DF2": -1.75, "vdW-DF2": -1.15}, {"member": "Ru(0001), with a quarter layer of O in hcp hollows (2×2)", "note": "1.0 per nm²; Ti bonded to the surface's O at 1.71 Å, with 1 Ti–Cl bond much stretched, with 2 Ru–O bonds of the slab opened; the search also met a lower product of a reaction, at -3.48 eV in r²SCAN+rVV10; in r²SCAN+rVV10 its class is unchecked against measurements; its own record has a doubt; in RPA its class is unchecked against measurements", "RPA": -2.55, "r²SCAN+rVV10": -2.87, "rev-vdW-DF2": -2.47, "vdW-DF2": -1.59}, {"member": "W(110), with half a layer of O in threefold hollows (2×1)", "note": "0.9 per nm²; Ti bonded to the surface's O at 2.06 Å, with 1 Ti–Cl bond much stretched; the search also met a lower product of a reaction, at -2.61 eV in r²SCAN+rVV10; in r²SCAN+rVV10 its class is unchecked against measurements; its own record has a doubt; in RPA its class is unchecked against measurements", "RPA": -1.55, "r²SCAN+rVV10": -1.64, "rev-vdW-DF2": -1.33}], "agreement": {"margin": 0.05, "all methods": {"on_each_member's_sign": {"agree": 3, "disagree": 0}, "on_each_pair's_order": {"agree": 3, "disagree": 0}}, "r²SCAN+rVV10 against RPA": {"on_each_member's_sign": {"agree": 3, "disagree": 0}, "on_each_pair's_order": {"agree": 3, "disagree": 0}, "mean_difference": -0.187, "mean_absolute_difference_as_percent_of_the_mean_size": 9.3, "mean_absolute_difference_in_changes_between_members_as_percent_of_their_mean_size": 23.0}, "rev-vdW-DF2 against RPA": {"on_each_member's_sign": {"agree": 3, "disagree": 0}, "on_each_pair's_order": {"agree": 3, "disagree": 0}, "mean_difference": 0.167, "mean_absolute_difference_as_percent_of_the_mean_size": 8.3, "mean_absolute_difference_in_changes_between_members_as_percent_of_their_mean_size": 14.0}, "vdW-DF2 against RPA": {"on_each_member's_sign": {"agree": 2, "disagree": 0}, "on_each_pair's_order": {"agree": 1, "disagree": 0}, "mean_difference": 0.88, "mean_absolute_difference_as_percent_of_the_mean_size": 39.1, "mean_absolute_difference_in_changes_between_members_as_percent_of_their_mean_size": 26.7}}}]}